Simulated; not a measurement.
{"material": "Pm-3m Mg₃NF₃(100) on P4/nmm SrTiN₂(001)", "family": "junctions of semiconductors and insulators", "design": {"substrate": "SrTiN2", "film": "Mg3NF3", "fit": 1}, "method": "One abrupt interface between two stoichiometric slabs in vacuum, at 0 K, with the film strained to the substrate. Indices are on the axes of each space group's standard setting. Each crystal was relaxed beforehand in r²SCAN+rVV10 in VASP. The learned potential PET-MAD ranked its faces and endings, and with D3 chose the arrangement, and but for magnetic metals and some other magnets set the film's thinning and inner displacements and each slab's far face, which DFT holds as they are. r²SCAN+rVV10 in our DFT code (PAW, 480 eV, dipole correction) relaxed up to 6 Å on each side of the interface, and the same atoms of each slab alone, for up to three pairs of endings. The values are those of the pair with the highest work of separation less the cost of its two cuts, which is the potential's less what the bare slabs gain in DFT. Band edges are those of the unstrained bulk crystals in HSE06, plus any spin–orbit shift from r²SCAN in VASP, lined up by the atoms' potentials in each slab's middle, and followed to the interface along any field there.", "check_against_measurements": {"summary": "The valence offsets were compared with published measurements on 103 pairs, whatever face was measured, and the conduction offsets on 40, many of them derived from measured gaps. They were 0.91 and 0.93 eV off (root mean square). Half of the valence offsets were within 0.38 eV, but 19 missed by over 1 eV, and the worst by 3.9 eV. Sorted afterwards, those with a face that is said to be made neutral by a partly filled plane, or with a warning of a field, did no better than predicting no change, and those with a gap of over 6 eV were about 1.2 eV off. The work and the dipole are unchecked. About a fifth of the library was added after this comparison: most of its magnets, ordered alloys and semimetals, every crystal of over 24 atoms, and those with Pr, Nd or a noble gas.", "properties": {"valence offset": {"bar": "missed, with a mean error in a change of 0.92 eV, against a bar of 0.35 and 1.76 for predicting no change", "least_change_taken_as_resolved": "0.95 eV"}, "conduction offset": {"bar": "missed, with a mean error in a change of 0.70 eV, against a bar of 0.35 and 1.42 for predicting no change", "least_change_taken_as_resolved": "0.95 eV"}}}, "warnings": ["Nothing tests how far the two crystals would react in time, or whether this interface could be grown. Other faces, endings or oxygen contents can give very different values."], "substrate": {"formula": "SrTiN2", "space_group": "P4/nmm", "lattice_lengths_A": [3.877, 3.877, 7.692], "face": "(001)", "cells_in_the_ending": 1, "outer_planes_before_relaxing": "SrN, Ti at 1.9 Å, N₂ at 2.6 Å", "on_the_relaxed_bare_face": "each element's outermost atom lies at a depth of 0.0 Å for Sr, 0.1 Å for N and 1.9 Å for Ti", "hse06_gap_eV": 1.92, "r2scan_rvv10_gap_without_spin_orbit_coupling_eV": 1.15, "spin_orbit_coupling_included": true, "bare_ionisation_energy_eV": 3.2, "bare_electron_affinity_eV": 1.29}, "film": {"formula": "Mg3NF3", "space_group": "Pm-3m", "lattice_lengths_A": [4.181, 4.181, 4.181], "face": "(100)", "cells_in_the_ending": 1, "outer_planes_before_relaxing": "MgF₂, Mg₂NF at 2.1 Å", "on_the_relaxed_bare_face": "each element's outermost atom lies at a depth of 0.0 Å for F, 0.1 Å for Mg and 2.1 Å for N", "note": "The lattice lengths are the unstrained crystal's, and the bare levels the strained film's.", "hse06_gap_eV": 5.48, "r2scan_rvv10_gap_without_spin_orbit_coupling_eV": 4.52, "spin_orbit_coupling_included": false, "bare_ionisation_energy_eV": 5.23, "bare_electron_affinity_eV": -0.25}, "fit": "4 cells of Mg₃NF₃(100) on 5 of SrTiN₂(001), with [001] along [120], in 75.2 Å² and 260 atoms; the film is strained by +3.7% and +3.7% in the plane and −1.6% along its normal", "values": {"valence_offset_eV": -1.35, "conduction_offset_eV": 2.21, "work_of_separation_J_per_m2": 1.05, "shortest_distance_across_A": 2.27, "interface_dipole_eV": 0.67, "alignment": "straddling (type I), with the lower conduction edge in SrTiN₂ and the higher valence edge in SrTiN₂"}, "standard_errors": {}, "definitions": {"valence_offset_eV": "The film's valence edge less the substrate's.", "conduction_offset_eV": "The film's conduction edge less the substrate's.", "work_of_separation_J_per_m2": "The energy to part the interface into two relaxed slabs, with the film still strained.", "shortest_distance_across_A": "The shortest distance between an atom of the substrate and one of the film.", "interface_dipole_eV": "How far joining raises the film's levels against the substrate's, from where a common vacuum level puts them."}, "search": ["the learned potential PET-MAD, with D3's dispersion, relaxed 32 placings of 2 pairs of endings, and has a work of separation of 1.16 J/m² for this one", "SrTiN₂ ends, before relaxing and in one cell of its face, in SrN, Ti at 1.9 Å, N₂ at 2.6 Å", "Mg₃NF₃ ends, before relaxing and in one cell of its face, in MgF₂, Mg₂NF at 2.1 Å"], "other_endings": ["in the same DFT with Mg₃NF₃ ending in Mg₂NF, MgF₂ at 2.1 Å, which ranks 0.32 J/m² behind: valence offset −1.07 eV, conduction offset +2.49 eV, dipole +1.89 eV and work of separation 0.74 J/m², with a bare ionisation energy of 6.17 eV for Mg₃NF₃ and Mg–N nearest across (its joined cell's furthest atom, of Mg, moved 0.63 Å)"], "bonding": "shortest distance across 2.27 Å (Mg–N, the film's atom first); contacts within 1.17 times their covalent radii and 0.7 Å of both atoms' shortest: Mg–N 5.3 per nm² at 2.27 Å, F–Sr 10.6 per nm² at 2.40–2.70 Å", "structure": {"cell_A": [[3.877, 7.754, 0.0], [-7.754, 3.877, 0.0], [0.0, 0.0, 56.0]], "symbols": "Sr N Ti N N Ti N Sr Sr N Ti N N Ti N Sr Sr N Ti N N Ti N Sr Sr N Ti N N Ti N Sr Sr N Ti N N Ti N Sr Sr N Ti N N Ti N Sr Sr N Ti N N Ti N Sr Sr N Ti N N Ti N Sr Sr N Ti N N Ti N Sr Sr N Ti N N Ti N Sr Sr N Ti N N Ti N Sr Sr N Ti N N Ti N Sr Sr N Ti N N Ti N Sr Sr N Ti N N Ti N Sr Sr N Ti N N Ti N Sr Mg Mg N F Mg F F Mg Mg N F Mg F F Mg Mg N F Mg F F Mg Mg N F Mg F F Mg Mg N F Mg F F Mg Mg N F Mg F F Mg Mg N F Mg F F Mg Mg N F Mg F F Mg Mg N F Mg F F Mg Mg N F Mg F F Mg Mg N F Mg F F Mg Mg N F Mg F F Mg Mg N F Mg F F Mg Mg N F Mg F F Mg Mg N F Mg F F Mg Mg N F Mg F F Mg Mg N F Mg F F Mg Mg N F Mg F F Mg Mg N F Mg F F Mg Mg N F Mg F F", "substrate_atoms": 120, "positions_from_the_learned_potential_A": [[-3.87, 5.82, 7.23], [-1.93, 3.88, 7.39], [-1.94, 3.88, 9.21], [-3.88, 3.88, 9.87], [-1.94, 5.82, 9.87], [-3.88, 5.82, 10.52], [-3.88, 5.82, 12.35], [-1.94, 3.88, 12.46], [-3.88, 5.82, 14.95], [-1.94, 3.88, 15.05], [-1.94, 3.88, 16.88], [-3.88, 3.88, 17.55], [-1.94, 5.82, 17.55], [-3.88, 5.82, 18.22], [-3.88, 5.82, 20.04], [-1.94, 3.88, 20.15], [-3.88, 5.82, 22.64], [-1.94, 3.88, 22.75], [-1.93, 3.92, 24.58], [-3.91, 3.92, 25.15], [-1.94, 5.82, 25.52], [-3.99, 5.8, 25.95], [-4.16, 5.61, 27.77], [-2.13, 3.97, 27.74], [-3.87, 9.7, 7.23], [-1.93, 7.75, 7.39], [-1.94, 7.76, 9.21], [-3.88, 7.76, 9.87], [-1.94, 9.7, 9.87], [-3.88, 9.69, 10.52], [-3.88, 9.69, 12.35], [-1.94, 7.75, 12.46], [-3.88, 9.69, 14.95], [-1.94, 7.75, 15.05], [-1.94, 7.75, 16.88], [-3.88, 7.75, 17.55], [-1.94, 9.69, 17.55], [-3.88, 9.69, 18.22], [-3.88, 9.69, 20.04], [-1.94, 7.75, 20.15], [-3.88, 9.69, 22.64], [-1.94, 7.75, 22.75], [-1.94, 7.72, 24.58], [-3.88, 7.69, 25.2], [-1.97, 9.66, 25.14], [-3.85, 9.58, 25.95], [-3.67, 9.41, 27.76], [-1.74, 7.65, 27.75], [0.01, 1.94, 7.23], [-5.81, 3.88, 7.39], [-5.81, 3.88, 9.21], [-0.0, 0.0, 9.87], [-5.82, 5.82, 9.87], [-0.0, 1.94, 10.52], [-0.0, 1.94, 12.35], [-5.82, 3.88, 12.46], [-0.0, 1.94, 14.95], [-5.82, 3.88, 15.05], [-5.82, 3.88, 16.88], [0.0, 0.0, 17.55], [-5.82, 5.82, 17.55], [-0.0, 1.94, 18.22], [-0.0, 1.94, 20.04], [-5.82, 3.88, 20.15], [-0.0, 1.94, 22.64], [-5.82, 3.88, 22.75], [-5.85, 3.88, 24.58], [0.0, 0.0, 25.51], [-5.88, 5.82, 25.2], [-0.02, 2.05, 25.95], [-0.2, 2.22, 27.77], [-5.91, 3.68, 27.75], [0.01, 5.82, 7.23], [-5.81, 7.75, 7.39], [-5.81, 7.76, 9.21], [-0.0, 3.88, 9.87], [1.93, 5.82, 9.87], [-0.0, 5.82, 10.52], [-0.0, 5.82, 12.35], [1.94, 3.88, 12.46], [-0.0, 5.82, 14.95], [1.94, 3.88, 15.05], [1.94, 3.88, 16.88], [-0.0, 3.88, 17.55], [1.94, 5.82, 17.55], [-0.0, 5.82, 18.22], [-0.0, 5.82, 20.04], [1.94, 3.88, 20.15], [-0.0, 5.82, 22.64], [1.94, 3.88, 22.75], [-5.81, 7.76, 24.57], [0.01, 3.94, 25.2], [2.0, 5.81, 25.2], [0.11, 5.84, 25.95], [0.29, 6.02, 27.76], [-5.81, 7.76, 28.22], [-3.87, 1.94, 7.23], [1.94, 7.75, 7.39], [1.94, 7.76, 9.21], [-0.0, 7.76, 9.87], [-1.94, 1.94, 9.87], [-3.88, 1.94, 10.52], [-0.0, 9.69, 12.35], [1.94, 7.75, 12.46], [-0.0, 9.69, 14.95], [1.94, 7.75, 15.05], [1.94, 7.75, 16.88], [-0.0, 7.75, 17.55], [-1.94, 1.94, 17.55], [-0.0, 9.69, 18.22], [-0.0, 9.69, 20.04], [1.94, 7.75, 20.15], [-0.0, 9.69, 22.64], [1.94, 7.75, 22.75], [1.98, 7.75, 24.58], [0.04, 7.72, 25.14], [-1.9, 1.98, 25.15], [-3.88, 1.94, 25.76], [-3.87, 1.94, 27.51], [2.04, 7.95, 27.75], [-2.9, 3.88, 48.6], [-1.93, 0.97, 48.6], [-0.96, 2.91, 48.59], [-3.87, 1.94, 48.77], [-0.96, 2.91, 46.52], [-1.93, 0.97, 46.52], [-2.89, 3.88, 46.52], [-2.89, 3.88, 44.45], [-1.92, 0.97, 44.46], [-0.96, 2.91, 44.45], [-3.86, 1.94, 44.45], [-0.95, 2.91, 42.39], [-1.92, 0.97, 42.39], [-2.89, 3.88, 42.39], [-2.89, 3.88, 40.33], [-1.92, 0.97, 40.33], [-0.95, 2.91, 40.33], [-3.86, 1.94, 40.33], [-0.95, 2.91, 38.27], [-1.92, 0.97, 38.27], [-2.89, 3.88, 38.27], [-2.89, 3.88, 36.21], [-1.92, 0.97, 36.21], [-0.95, 2.91, 36.21], [-3.86, 1.94, 36.21], [-0.98, 2.84, 34.15], [1.91, 8.7, 34.13], [-2.87, 3.84, 34.13], [-2.84, 3.85, 32.03], [1.91, 8.68, 32.03], [-0.91, 2.81, 32.07], [-3.87, 1.94, 32.0], [-0.56, 2.5, 29.98], [-1.77, 0.91, 30.02], [-2.83, 4.04, 30.02], [-0.96, 7.76, 48.6], [0.01, 4.85, 48.6], [0.98, 6.79, 48.59], [-1.93, 5.82, 48.77], [0.98, 6.79, 46.52], [0.01, 4.85, 46.52], [-0.96, 7.76, 46.52], [-0.96, 7.76, 44.45], [0.01, 4.85, 44.46], [0.98, 6.79, 44.45], [-1.92, 5.82, 44.45], [0.98, 6.79, 42.39], [0.01, 4.85, 42.39], [-0.95, 7.76, 42.39], [-0.95, 7.76, 40.33], [0.01, 4.85, 40.33], [0.98, 6.79, 40.33], [-1.92, 5.82, 40.33], [0.98, 6.79, 38.27], [0.01, 4.85, 38.27], [-0.95, 7.76, 38.27], [-0.95, 7.76, 36.21], [0.01, 4.85, 36.21], [0.98, 6.79, 36.21], [-1.92, 5.82, 36.21], [0.9, 6.81, 34.15], [-0.02, 4.82, 34.17], [-0.98, 7.79, 34.13], [-1.01, 7.79, 32.03], [-0.01, 4.75, 32.16], [0.88, 6.74, 32.07], [-1.93, 5.82, 32.07], [0.57, 6.39, 29.98], [0.07, 4.47, 30.08], [-1.03, 7.6, 30.02], [-6.78, 5.82, 48.6], [-5.81, 2.91, 48.6], [-4.84, 4.85, 48.59], [-7.75, 3.88, 48.77], [-4.84, 4.85, 46.52], [-5.8, 2.91, 46.52], [-6.77, 5.82, 46.52], [-6.77, 5.82, 44.45], [-5.8, 2.91, 44.46], [-4.83, 4.85, 44.45], [-7.74, 3.88, 44.45], [-4.83, 4.85, 42.39], [-5.8, 2.91, 42.39], [-6.77, 5.82, 42.39], [-6.77, 5.82, 40.33], [-5.8, 2.91, 40.33], [-4.83, 4.85, 40.33], [-7.74, 3.88, 40.33], [-4.83, 4.85, 38.27], [-5.8, 2.91, 38.27], [-6.77, 5.82, 38.27], [-6.77, 5.82, 36.21], [-5.8, 2.91, 36.21], [-4.83, 4.85, 36.21], [-7.74, 3.88, 36.21], [-4.76, 4.83, 34.15], [-5.77, 2.94, 34.13], [-6.74, 5.79, 34.16], [-6.67, 5.79, 32.17], [-5.77, 2.96, 32.03], [-4.73, 4.9, 32.07], [-7.74, 3.88, 32.07], [-4.43, 5.25, 29.98], [-2.09, 10.73, 30.02], [-6.4, 5.88, 30.08], [-4.84, 9.69, 48.6], [-3.87, 6.79, 48.6], [-2.9, 8.73, 48.59], [-5.81, 7.76, 48.77], [-2.9, 8.73, 46.52], [-3.87, 6.79, 46.52], [-4.83, 9.7, 46.52], [-4.83, 9.7, 44.45], [-3.86, 6.79, 44.46], [-2.89, 8.73, 44.45], [-5.8, 7.76, 44.45], [-2.89, 8.73, 42.39], [-3.86, 6.79, 42.39], [-4.83, 9.7, 42.39], [-4.83, 9.7, 40.33], [-3.86, 6.79, 40.33], [-2.89, 8.73, 40.33], [-5.8, 7.76, 40.33], [-2.89, 8.73, 38.27], [-3.86, 6.79, 38.27], [-4.83, 9.7, 38.27], [-4.83, 9.7, 36.21], [-3.86, 6.79, 36.21], [-2.89, 8.73, 36.21], [-5.8, 7.76, 36.21], [-2.88, 8.8, 34.15], [-3.83, 6.82, 34.17], [2.89, 5.85, 34.17], [2.82, 5.85, 32.17], [-3.84, 6.89, 32.16], [-2.95, 8.83, 32.07], [-5.8, 7.76, 32.2], [-3.31, 9.14, 29.98], [-3.93, 7.17, 30.08], [2.54, 5.76, 30.08]], "relaxed_positions_A": [[-3.87, 5.82, 7.23], [-1.93, 3.88, 7.39], [-1.94, 3.88, 9.21], [-3.88, 3.88, 9.87], [-1.94, 5.82, 9.87], [-3.88, 5.82, 10.52], [-3.88, 5.82, 12.35], [-1.94, 3.88, 12.46], [-3.88, 5.82, 14.95], [-1.94, 3.88, 15.05], [-1.94, 3.88, 16.88], [-3.88, 3.88, 17.55], [-1.94, 5.82, 17.55], [-3.88, 5.82, 18.22], [-3.88, 5.82, 20.04], [-1.94, 3.88, 20.15], [-3.88, 5.82, 22.64], [-1.94, 3.88, 22.75], [-1.93, 3.91, 24.57], [-3.9, 3.91, 25.16], [-1.94, 5.82, 25.45], [-3.97, 5.8, 25.95], [-4.12, 5.62, 27.77], [-2.12, 3.96, 27.73], [-3.87, 9.7, 7.23], [-1.93, 7.75, 7.39], [-1.94, 7.76, 9.21], [-3.88, 7.76, 9.87], [-1.94, 9.7, 9.87], [-3.88, 9.69, 10.52], [-3.88, 9.69, 12.35], [-1.94, 7.75, 12.46], [-3.88, 9.69, 14.95], [-1.94, 7.75, 15.05], [-1.94, 7.75, 16.88], [-3.88, 7.75, 17.55], [-1.94, 9.69, 17.55], [-3.88, 9.69, 18.22], [-3.88, 9.69, 20.04], [-1.94, 7.75, 20.15], [-3.88, 9.69, 22.64], [-1.94, 7.75, 22.75], [-1.94, 7.72, 24.57], [-3.88, 7.71, 25.21], [-1.97, 9.66, 25.16], [-3.86, 9.6, 25.95], [-3.68, 9.44, 27.77], [-1.76, 7.67, 27.73], [0.01, 1.94, 7.23], [-5.81, 3.88, 7.39], [-5.81, 3.88, 9.21], [-0.0, 0.0, 9.87], [-5.82, 5.82, 9.87], [-0.0, 1.94, 10.52], [0.0, 1.94, 12.35], [-5.82, 3.88, 12.46], [0.0, 1.94, 14.95], [-5.82, 3.88, 15.05], [-5.82, 3.88, 16.88], [0.0, 0.0, 17.55], [-5.82, 5.82, 17.55], [0.0, 1.94, 18.22], [0.0, 1.94, 20.04], [-5.82, 3.88, 20.15], [0.0, 1.94, 22.64], [-5.82, 3.88, 22.75], [-5.85, 3.88, 24.57], [0.0, 0.0, 25.45], [-5.86, 5.82, 25.21], [-0.01, 2.04, 25.95], [-0.19, 2.19, 27.77], [-5.9, 3.7, 27.73], [0.01, 5.82, 7.23], [-5.81, 7.75, 7.39], [-5.81, 7.76, 9.21], [-0.0, 3.88, 9.87], [1.93, 5.82, 9.87], [-0.0, 5.82, 10.52], [0.0, 5.82, 12.35], [1.94, 3.88, 12.46], [0.0, 5.82, 14.95], [1.94, 3.88, 15.05], [1.94, 3.88, 16.88], [0.0, 3.88, 17.55], [1.94, 5.82, 17.55], [0.0, 5.82, 18.22], [0.0, 5.82, 20.04], [1.94, 3.88, 20.15], [0.0, 5.82, 22.64], [1.94, 3.88, 22.75], [-5.81, 7.75, 24.57], [0.0, 3.92, 25.21], [1.99, 5.81, 25.21], [0.1, 5.83, 25.95], [0.25, 6.01, 27.77], [-5.81, 7.76, 28.23], [-3.87, 1.94, 7.23], [1.94, 7.75, 7.39], [1.94, 7.76, 9.21], [-0.0, 7.76, 9.87], [-1.94, 1.94, 9.87], [-3.88, 1.94, 10.52], [0.0, 9.69, 12.35], [1.94, 7.75, 12.46], [0.0, 9.69, 14.95], [1.94, 7.75, 15.05], [1.94, 7.75, 16.88], [0.0, 7.75, 17.55], [-1.94, 1.94, 17.55], [0.0, 9.69, 18.22], [0.0, 9.69, 20.04], [1.94, 7.75, 20.15], [0.0, 9.69, 22.64], [1.94, 7.75, 22.75], [1.97, 7.75, 24.57], [0.03, 7.72, 25.16], [-1.9, 1.97, 25.16], [-3.88, 1.94, 25.78], [-3.88, 1.94, 27.53], [2.03, 7.94, 27.73], [-2.91, 3.88, 48.61], [-1.94, 0.97, 48.61], [-0.97, 2.91, 48.59], [-3.88, 1.94, 48.77], [-0.97, 2.91, 46.52], [-1.94, 0.97, 46.52], [-2.9, 3.88, 46.52], [-2.9, 3.88, 44.46], [-1.93, 0.97, 44.46], [-0.96, 2.91, 44.45], [-3.87, 1.94, 44.45], [-0.96, 2.91, 42.39], [-1.93, 0.97, 42.39], [-2.9, 3.88, 42.39], [-2.9, 3.88, 40.33], [-1.93, 0.97, 40.33], [-0.96, 2.91, 40.33], [-3.87, 1.94, 40.33], [-0.96, 2.91, 38.27], [-1.93, 0.97, 38.27], [-2.9, 3.88, 38.27], [-2.9, 3.88, 36.22], [-1.93, 0.97, 36.22], [-0.96, 2.91, 36.22], [-3.87, 1.94, 36.22], [-0.98, 2.83, 34.15], [1.91, 8.7, 34.13], [-2.87, 3.84, 34.13], [-2.84, 3.84, 32.02], [1.91, 8.67, 32.02], [-0.92, 2.81, 32.07], [-3.87, 1.94, 32.0], [-0.56, 2.5, 29.99], [-1.77, 0.9, 30.02], [-2.83, 4.04, 30.02], [-0.97, 7.76, 48.61], [0.0, 4.85, 48.61], [0.97, 6.79, 48.59], [-1.94, 5.82, 48.77], [0.97, 6.79, 46.52], [0.0, 4.85, 46.52], [-0.96, 7.76, 46.52], [-0.96, 7.76, 44.46], [0.01, 4.85, 44.46], [0.98, 6.79, 44.45], [-1.93, 5.82, 44.45], [0.98, 6.79, 42.39], [0.01, 4.85, 42.39], [-0.96, 7.76, 42.39], [-0.96, 7.76, 40.33], [0.01, 4.85, 40.33], [0.98, 6.79, 40.33], [-1.93, 5.82, 40.33], [0.98, 6.79, 38.27], [0.01, 4.85, 38.27], [-0.96, 7.76, 38.27], [-0.96, 7.76, 36.22], [0.01, 4.85, 36.22], [0.98, 6.79, 36.22], [-1.93, 5.82, 36.22], [0.9, 6.81, 34.15], [-0.03, 4.82, 34.17], [-0.99, 7.8, 34.13], [-1.02, 7.79, 32.02], [-0.02, 4.75, 32.16], [0.87, 6.74, 32.07], [-1.93, 5.82, 32.06], [0.56, 6.38, 29.99], [0.07, 4.47, 30.07], [-1.03, 7.6, 30.02], [-6.78, 5.82, 48.61], [-5.81, 2.91, 48.61], [-4.84, 4.85, 48.59], [-7.75, 3.88, 48.77], [-4.85, 4.85, 46.52], [-5.81, 2.91, 46.52], [-6.78, 5.82, 46.52], [-6.78, 5.82, 44.46], [-5.81, 2.91, 44.46], [-4.84, 4.85, 44.45], [-7.75, 3.88, 44.45], [-4.84, 4.85, 42.39], [-5.81, 2.91, 42.39], [-6.78, 5.82, 42.39], [-6.78, 5.82, 40.33], [-5.81, 2.91, 40.33], [-4.84, 4.85, 40.33], [-7.75, 3.88, 40.33], [-4.84, 4.85, 38.27], [-5.81, 2.91, 38.27], [-6.78, 5.82, 38.27], [-6.78, 5.82, 36.22], [-5.81, 2.91, 36.22], [-4.84, 4.85, 36.22], [-7.75, 3.88, 36.22], [-4.76, 4.83, 34.15], [-5.77, 2.94, 34.13], [-6.75, 5.79, 34.17], [-6.68, 5.79, 32.16], [-5.77, 2.97, 32.02], [-4.74, 4.9, 32.07], [-7.75, 3.88, 32.06], [-4.43, 5.25, 29.99], [-2.09, 10.73, 30.02], [-6.4, 5.88, 30.07], [-4.85, 9.69, 48.61], [-3.88, 6.79, 48.61], [-2.91, 8.73, 48.59], [-5.81, 7.76, 48.77], [-2.91, 8.73, 46.52], [-3.87, 6.79, 46.52], [-4.84, 9.69, 46.52], [-4.84, 9.69, 44.46], [-3.87, 6.79, 44.46], [-2.9, 8.73, 44.45], [-5.81, 7.76, 44.45], [-2.9, 8.73, 42.39], [-3.87, 6.79, 42.39], [-4.84, 9.7, 42.39], [-4.84, 9.7, 40.33], [-3.87, 6.79, 40.33], [-2.9, 8.73, 40.33], [-5.81, 7.76, 40.33], [-2.9, 8.73, 38.27], [-3.87, 6.79, 38.27], [-4.84, 9.7, 38.27], [-4.84, 9.7, 36.22], [-3.87, 6.79, 36.22], [-2.9, 8.73, 36.22], [-5.81, 7.76, 36.22], [-2.88, 8.8, 34.15], [-3.84, 6.82, 34.17], [2.89, 5.85, 34.17], [2.81, 5.85, 32.16], [-3.84, 6.89, 32.16], [-2.95, 8.83, 32.07], [-5.81, 7.76, 32.2], [-3.31, 9.14, 29.99], [-3.93, 7.17, 30.07], [2.53, 5.76, 30.07]], "largest_force_eV_per_A": 0.061}, "notes_on_the_results": {"warnings": ["In the slab of Mg₃NF₃, the elements' potentials have shifted from the bulk's by amounts that differ by 0.27 eV, and their mean places its edges."]}, "run_times": ["structure search with the learned potential PET-MAD and D3 (260 atoms): 559 s on 16 vCPUs (AMD EPYC).", "r²SCAN+rVV10 potentials and edges of a bulk crystal in our DFT code, 2 runs (7 to 8 atoms): 14 to 17 s each on 16 vCPUs (AMD EPYC, Intel Xeon).", "HSE06 band edges of a bulk crystal in our DFT code, 2 runs (7 to 8 atoms): 4 s each on 16 vCPUs (AMD EPYC, Intel Xeon).", "r²SCAN+rVV10 relaxation of a slab in our DFT code, 5 runs (120 to 260 atoms): 65 to 850 s each on 16 vCPUs (Intel Xeon).", "r²SCAN+rVV10 single point of a slab in our DFT code, 2 runs (260 atoms): 448 to 552 s each on 60 vCPUs (Intel Xeon).", "r²SCAN+rVV10 single point of a slab in our DFT code, 3 runs (120 to 140 atoms): 104 to 303 s each on 16 vCPUs (Intel Xeon)."]}